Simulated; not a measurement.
{"formula": "RbHfSe2F", "space_group": "P2_1/m", "property": "orbital make-up of the electronic states", "method": {"name": "r²SCAN+rVV10, with Löwdin's projections of the states", "program": "our DFT code", "known_error": "In our tests on 61 crystals, our DFT code and VASP agreed within 0.05 eV on a centre and 1 point on a share nine times in ten, but another choice of orbitals often changes a share by 10 to 60% of itself, and typically moves a centre by 0.1 eV, or by 0.3 for an early metal's d and 0.7 for a metal's p."}, "notes": ["Our DFT code projects the states on free atoms' orbitals, made orthogonal by Löwdin's method, and our own script averages over energy, so counts and shares are approximate.", "A shell's centre is the mean energy of the middle 80% of its filled states, over all its element's atoms, and its marks are the means around their 10% and 90% points. Its count includes its share of the bonds, so a formally empty shell has one too.", "What a shell has below the lowest energy that is counted, as in the 2s bands of N, O and F, is left out, so its count can be short.", "Energies are from the valence-band top, and states are counted down to −12 eV, or −17 for Rb 4p. A shell may have gaps between its marks, so its centre is a mean and needn't be a level. Weight in a distant band can pull a mark far out, and the centre too.", "The shares of the highest filled and the lowest empty state are means over any states that are degenerate with them. Those within 0.3 eV can differ, since a flatter band nearby can outweigh that state.", "The rest of the states lies in shells that aren't named, such as most elements' outer s, or in no orbital, as between the atoms. Most metals' empty p shells aren't projected on, so their neighbours' counts and shares take in part of that weight.", "These states are calculated without spin–orbit coupling, which would split Hf 5d, Rb 4p and Se 4p.", "The remaining notes are on the crystal's structure and ground state.", "The gap in r²SCAN+rVV10 is typically 20 to 30% too narrow, by our tests."], "values": {"filled_shells": {"Rb 4p": {"electrons_per_atom": 6.0, "centre_eV": -10.18, "lower_mark_eV": -10.4, "upper_mark_eV": -10.1}, "Hf 5d": {"electrons_per_atom": 2.2, "centre_eV": -3.01, "lower_mark_eV": -7.3, "upper_mark_eV": -1.1}, "Se 4p": {"electrons_per_atom": 4.8, "centre_eV": -1.8, "lower_mark_eV": -3.4, "upper_mark_eV": -0.6}, "F 2p": {"electrons_per_atom": 5.6, "centre_eV": -5.3, "lower_mark_eV": -5.8, "upper_mark_eV": -4.5}}, "shares_within_0.3_eV_of_the_valence_band_top_percent": {"Se 4p": 94, "Hf 5d": 3, "F 2p": 1, "the rest": 2}, "shares_within_0.3_eV_of_the_conduction_band_bottom_percent": {"Hf 5d": 75, "Se 4p": 14, "the rest": 11}, "shares_of_the_highest_filled_state_percent": {"Se 4p": 95, "Hf 5d": 2, "F 2p": 1, "the rest": 2}, "shares_of_the_lowest_empty_state_percent": {"Hf 5d": 74, "Se 4p": 11, "the rest": 14}}, "structure": {"cell": {"a": 7.849, "b": 3.86, "c": 9.106, "beta": 108.24}, "sites": [["Rb", "2e", 0.1877, 0.25, 0.3012], ["Hf", "2e", 0.3304, 0.25, 0.8232], ["Se", "2e", 0.6494, 0.25, 0.3655], ["Se", "2e", 0.6909, 0.25, 0.9706], ["F", "2e", 0.066, 0.25, 0.7553]], "relaxed_in": "r²SCAN+rVV10", "starting_structure": "a guess, made by putting other elements into a known structure and scaling its cell"}, "ground_state": {"method": "r²SCAN+rVV10", "program": "our DFT code", "energy_above_hull_meV_per_atom": 0, "magnetic_order": "none"}, "notes_on_the_results": {"notes": ["The highest energy at which Rb 4p holds most of the states is −9.98 eV, and the next band begins 4.00 eV above that."]}, "run_times": {"this_property": ["Our DFT code, r²SCAN+rVV10 single point with density of states (10 atoms, 84 k-points, 784-point k-mesh for the density of states): 46 s on 16 vCPUs (Intel Xeon)."]}}